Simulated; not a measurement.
{"series": "Pairs of Ge on a site of Ga with a defect on a site of Ga in β-Ga2O3, at the charge +1", "what_changes": "the partner", "about": "These values are gathered from the members' own records, and the series may have further members that aren't given here. A pair of members is compared in the methods that have both. The methods disagree on it if two put it in opposite orders, each by more than any stated margin, and it's otherwise too close to tell if one is within that margin. Signs are counted likewise. A percentage is null where the mean size is within the margin. Agreement between methods doesn't show that they're right.", "quantities": [{"quantity": "the relaxation volume with the Fermi level tied to the conduction band's edge, in Å³", "methods_and_checks": ["Plane-wave PAW DFT, from supercells' stresses, with each method on its own lattice. Against measurements, and as a share of their mean size, HSE06 missed the volumes of 12 dopants in Si, Ge, GaAs and diamond by 20% on average, the pressure shifts of 16 levels in Si, Ge, GaAs and InP by 19%, and the traceless dipoles of 6 defects in Si and diamond by 26%, with every clear sign right. Most of those levels' shifts are largely the band's own. No other host was checked, and so no oxide or nitride."], "members": [{"member": "Be on a site of Ga", "HSE06": -0.3, "DD-r²SCAN": -0.1, "r²SCAN": -1.0}, {"member": "Ca on a site of Ga", "HSE06": 19.7, "DD-r²SCAN": 19.3, "HSEsol": 16.5}, {"member": "Fe on a site of Ga", "HSE06": 8.3, "DD-r²SCAN": 8.2, "r²SCAN": 8.1}, {"member": "Mg on a site of Ga", "HSE06": 10.9, "DD-r²SCAN": 10.6, "HSEsol": 10.6}, {"member": "Zn on a site of Ga", "HSE06": 10.6, "DD-r²SCAN": 10.3, "r²SCAN": 9.3}], "agreement": {"margin": 0.7, "all methods": {"on_each_member's_sign": {"agree": 4, "disagree": 0, "too_close_to_tell": 1}, "on_each_pair's_order": {"agree": 9, "disagree": 0, "too_close_to_tell": 1}}, "DD-r²SCAN against HSE06": {"on_each_member's_sign": {"agree": 4, "disagree": 0, "too_close_to_tell": 1}, "on_each_pair's_order": {"agree": 9, "disagree": 0, "too_close_to_tell": 1}, "mean_difference": -0.18, "mean_absolute_difference_as_percent_of_the_mean_size": 2.6, "mean_absolute_difference_in_changes_between_members_as_percent_of_their_mean_size": 3.3}, "r²SCAN against HSE06": {"on_each_member's_sign": {"agree": 2, "disagree": 0, "too_close_to_tell": 1}, "on_each_pair's_order": {"agree": 3, "disagree": 0}, "mean_difference": -0.733, "mean_absolute_difference_as_percent_of_the_mean_size": 11.5, "mean_absolute_difference_in_changes_between_members_as_percent_of_their_mean_size": 10.1}, "HSEsol against HSE06": {"on_each_member's_sign": {"agree": 2, "disagree": 0}, "on_each_pair's_order": {"agree": 1, "disagree": 0}, "mean_difference": -1.75, "mean_absolute_difference_as_percent_of_the_mean_size": 11.4, "mean_absolute_difference_in_changes_between_members_as_percent_of_their_mean_size": 33.0}}}]}